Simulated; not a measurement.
{"formula": "Cm2(C2O4)3·6H2O", "space_group": "P-1", "property": "altermagnetism and spin splitting", "method": {"name": "r²SCAN+rVV10", "program": "dft", "known_error": "Its classing of a given order agreed with a second analysis for all 137 antiferromagnets in our tests, so it is as sure as the calculated order and structure."}, "notes": ["These values belong to the calculated collinear order, which may well not be the real one, and another order would have others.", "In the calculated order, spins are opposed in all of the Cm–Cm pairs at 4.28 Å and in none at 5.96 Å. The real crystal's pattern can be another.", "The values leave out spin–orbit coupling.", "The remaining notes are on the crystal's structure and ground state.", "Nearly all the compounds of Cm from which the hull is built are copies of like elements' compounds, so a missing competing phase is likelier than usual.", "The gap in r²SCAN+rVV10 is typically 20 to 30% too narrow, by our tests.", "With spin–orbit coupling a gap in r²SCAN+rVV10 is usually too narrow, so it needn't be nearer the real one than the gap without.", "r²SCAN+rVV10 can choose the wrong magnetic order, or give one to a crystal that really has none."], "caution": "The crystal's structure or ground state is in some doubt; see the notes after the results.", "values": {"is_altermagnet": false, "largest_spin_moment_within_a_sphere_μB": 6.52}, "structure": {"cell": {"a": 5.962, "b": 7.454, "c": 8.784, "alpha": 98.02, "beta": 99.66, "gamma": 96.1}, "sites": [["Cm", "2i", 0.0096, 0.3134, 0.2935], ["H", "2i", 0.0401, 0.3633, 0.8781], ["H", "2i", 0.2112, 0.6865, 0.2165], ["H", "2i", 0.3556, 0.7446, 0.0082], ["H", "2i", 0.3838, 0.9619, 0.287], ["H", "2i", 0.4157, 0.0932, 0.7971], ["H", "2i", 0.4568, 0.6453, 0.8686], ["C", "2i", 0.0822, 0.0656, 0.9678], ["C", "2i", 0.1215, 0.9814, 0.4869], ["C", "2i", 0.4458, 0.5252, 0.5722], ["O", "2i", 0.0647, 0.6113, 0.2113], ["O", "2i", 0.1328, 0.2263, 0.0405], ["O", "2i", 0.15, 0.0026, 0.8465], ["O", "2i", 0.2023, 0.8528, 0.5443], ["O", "2i", 0.2194, 0.0848, 0.4091], ["O", "2i", 0.2306, 0.4892, 0.5551], ["O", "2i", 0.3167, 0.6578, 0.9109], ["O", "2i", 0.4218, 0.8733, 0.2047], ["O", "2i", 0.4206, 0.4023, 0.3046]], "relaxed_in": "r²SCAN+rVV10", "starting_structure": "a guess, made by putting other elements into another crystal's structure, with its cell estimated from like compounds, by learned potentials and a fit to DFT's volumes"}, "ground_state": {"method": "r²SCAN+rVV10", "program": "dft", "energy_above_hull_meV_per_atom": 27, "magnetic_order": "antiferromagnetic", "kind_of_order_is_decided_in_this_method": false}, "notes_on_the_results": {"notes": ["It isn't an altermagnet, since an inversion takes one spin's atoms to the other's, which makes the two spins' bands the same at every k-point. None of the orders that were searched is one.", "The remaining notes are on the crystal's structure and ground state.", "The magnetic order is undecided, since the lowest states are too close to rank with confidence.", "The gap depends on the order: in r²SCAN+rVV10 and on the same k-points, another state, with a net moment of 7.0 μB per formula unit, has a gap that is 0.10 eV narrower."]}}